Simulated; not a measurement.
{"material": "Pn-3m SiC₂N₄(110) on Im-3 IrSb₃(110)", "family": "junctions of semiconductors and insulators", "design": {"substrate": "IrSb3", "film": "SiC2N4", "fit": 1}, "method": "One abrupt interface between two stoichiometric slabs in vacuum, at 0 K, with the film strained to the substrate. Indices are on the axes of each space group's standard setting. Each crystal was relaxed beforehand in r²SCAN+rVV10 in VASP. The learned potential PET-MAD ranked its faces and endings, and with D3 chose the arrangement, and but for magnetic metals and some other magnets set the film's thinning and inner displacements and each slab's far face, which DFT holds as they are. r²SCAN+rVV10 in our DFT code (PAW, 480 eV, dipole correction) relaxed up to 6 Å on each side of the interface, and the same atoms of each slab alone, for up to three pairs of endings. The values are those of the pair with the highest work of separation less the cost of its two cuts, which is the potential's less what the bare slabs gain in DFT. That pair's bare substrate is then looked up in a table, made once beforehand, of the slabs that this library's calculations relaxed for the same cut of that face. The lowest in the same cell and on the same k-mesh is taken, unless one on another mesh, or in a smaller cell that tiles this one, is clearly lower. Any with more paired anions is passed over. The table's slab is run as it stands, in this cell and on this k-mesh, and here it's 0.23 J/m² lower than the search's own. So the work of separation, the substrate's bare levels and the dipole are that slab's. The bare film is the search's own, and may not be its lowest. The film is then joined to that slab again, as it is wherever under 0.5 J/m² of work is left. On that build the new cell ends 0.20 J/m² below the first, so it's reported, and its positions from the learned potential are that placing's. The single points of both bare slabs are then that build's too, as are the bulk runs that line the slabs up. HSE06's edges are from an earlier build, and keep the places that they have there against the middle of r²SCAN+rVV10's gap. Band edges are those of the unstrained bulk crystals in HSE06, plus any spin–orbit shift, lined up by the atoms' potentials in each slab's middle, and followed to the interface along any field there. The spin–orbit shifts of IrSb₃ are from r²SCAN in VASP.", "check_against_measurements": {"summary": "The valence offsets were compared with published measurements on 103 pairs, whatever face was measured, and the conduction offsets on 40, many of them derived from measured gaps. They were 0.91 and 0.93 eV off (root mean square). Half of the valence offsets were within 0.38 eV, but 19 missed by over 1 eV, and the worst by 3.9 eV. Sorted afterwards, those with a face that is said to be made neutral by a partly filled plane, or with a warning of a field, did no better than predicting no change, and those with a gap of over 6 eV were about 1.2 eV off. The work and the dipole are unchecked. About a fifth of the library was added after this comparison: most of its magnets, ordered alloys and semimetals, every crystal of over 24 atoms, and those with Pr, Nd or a noble gas.", "properties": {"valence offset": {"bar": "missed, with a mean error in a change of 0.92 eV, against a bar of 0.35 and 1.76 for predicting no change", "least_change_taken_as_resolved": "0.95 eV"}, "conduction offset": {"bar": "missed, with a mean error in a change of 0.70 eV, against a bar of 0.35 and 1.42 for predicting no change", "least_change_taken_as_resolved": "0.95 eV"}}}, "warnings": ["Nothing tests how far the two crystals would react in time, or whether this interface could be grown. Other faces, endings or oxygen contents can give very different values."], "caution": "Some of these results are doubtful; see the notes after them.", "substrate": {"formula": "IrSb3", "space_group": "Im-3", "lattice_lengths_A": [9.291, 9.291, 9.291], "face": "(110)", "cells_in_the_ending": 1, "outer_planes_before_relaxing": "Ir, Sb₃ at 1.1 Å, Sb₂ at 2.2 Å (the cut goes through a plane of Ir₂, and leaves it partly filled, with Ir)", "on_the_relaxed_bare_face": "each element's outermost atom lies at a depth of 0.0 Å for Sb and 1.4 Å for Ir", "hse06_gap_eV": 0.7, "r2scan_rvv10_gap_without_spin_orbit_coupling_eV": 0.43, "spin_orbit_coupling_included": true, "bare_ionisation_energy_eV": 4.49, "bare_electron_affinity_eV": 3.79}, "film": {"formula": "SiC2N4", "space_group": "Pn-3m", "lattice_lengths_A": [6.639, 6.639, 6.639], "face": "(110)", "cells_in_the_ending": 1, "outer_planes_before_relaxing": "N, C at 1.0 Å, N at 2.0 Å (the cut goes through a plane of N₂, and leaves it partly filled, with N)", "on_the_relaxed_bare_face": "each element's outermost atom lies at a depth of 0.0 Å for N, 0.1 Å for C and 1.5 Å for Si", "note": "The lattice lengths are the unstrained crystal's, and the bare levels the strained film's.", "hse06_gap_eV": 5.56, "r2scan_rvv10_gap_without_spin_orbit_coupling_eV": 4.79, "spin_orbit_coupling_included": false, "bare_ionisation_energy_eV": 7.23, "bare_electron_affinity_eV": 1.67}, "fit": "2 cells of SiC₂N₄(110) on 2 of IrSb₃(110), with [1-10] along [001], in 122.1 Å² and 240 atoms; the film is strained by −1.1% and −1.1% in the plane and +1.8% along its normal", "values": {"valence_offset_eV": null, "conduction_offset_eV": null, "work_of_separation_J_per_m2": null, "shortest_distance_across_A": 3.24, "interface_dipole_eV": null, "alignment": null}, "standard_errors": {"valence_offset_eV": null, "conduction_offset_eV": null, "interface_dipole_eV": null}, "definitions": {"valence_offset_eV": "The film's valence edge less the substrate's.", "conduction_offset_eV": "The film's conduction edge less the substrate's.", "work_of_separation_J_per_m2": "The energy to part the interface into two relaxed slabs, with the film still strained.", "shortest_distance_across_A": "The shortest distance between an atom of the substrate and one of the film.", "interface_dipole_eV": "How far joining raises the film's levels against the substrate's, from where a common vacuum level puts them.", "standard_errors": "Rough allowances for tied endings, a field in a slab, charge in r²SCAN's bands or a semimetal's gap on the k-mesh. They aren't statistical, and leave out the method's own error."}, "search": ["IrSb₃ ends, before relaxing and in one cell of its face, in Ir, Sb₃ at 1.1 Å, Sb₂ at 2.2 Å (the cut goes through a plane of Ir₂, and leaves it partly filled, with Ir)", "SiC₂N₄ ends, before relaxing and in one cell of its face, in N, C at 1.0 Å, N at 2.0 Å (the cut goes through a plane of N₂, and leaves it partly filled, with N)"], "other_endings": [], "bonding": "shortest distance across 3.24 Å (N–Sb, the film's atom first); contacts within 1.17 times their covalent radii and 0.7 Å of both atoms' shortest: none", "structure": {"cell_A": [[5.364, 7.586, 0.0], [-10.728, 7.586, 0.0], [0.0, 0.0, 60.48]], "symbols": "Ir Sb Sb Sb Sb Sb Sb Ir Ir Sb Sb Sb Sb Sb Sb Ir Ir Sb Sb Sb Sb Sb Sb Ir Ir Sb Sb Sb Sb Sb Sb Ir Ir Sb Sb Sb Sb Sb Sb Ir Ir Sb Sb Sb Sb Sb Sb Ir Ir Sb Sb Sb Sb Sb Sb Ir Ir Sb Sb Sb Sb Sb Sb Ir Ir Sb Sb Sb Sb Sb Sb Ir Ir Sb Sb Sb Sb Sb Sb Ir Ir Sb Sb Sb Sb Sb Sb Ir Ir Sb Sb Sb Sb Sb Sb Ir Ir Sb Sb Sb Sb Sb Sb Ir Ir Sb Sb Sb Sb Sb Sb Ir Ir Sb Sb Sb Sb Sb Sb Ir Ir Sb Sb Sb Sb Sb Sb Ir N C N Si Si C C N N N N N N C C N N Si Si C C N N N N N N C C N N Si Si C C N N N N N N C C N N Si Si C C N N N N N C N N C N Si Si C C N N N N N N C C N N Si Si C C N N N N N N C C N N Si Si C C N N N N N N C C N N Si Si C C N N N N N C N", "substrate_atoms": 128, "positions_from_the_learned_potential_A": [[-6.73, 7.7, 7.46], [-8.1, 9.71, 8.08], [-6.12, 11.85, 8.15], [0.06, 5.66, 8.24], [-5.29, 7.73, 9.48], [-3.84, 10.17, 9.44], [-1.62, 6.85, 10.29], [-6.66, 13.25, 10.39], [1.31, 1.92, 10.37], [1.71, 4.52, 10.42], [-5.47, 11.26, 11.55], [-7.12, 8.93, 11.48], [0.05, 5.65, 12.45], [0.04, 1.8, 12.69], [3.68, 6.95, 12.69], [-4.02, 11.38, 13.7], [-6.7, 7.59, 13.7], [-5.4, 13.37, 14.71], [-9.05, 8.22, 14.71], [-5.4, 9.51, 14.93], [0.04, 3.92, 15.93], [1.68, 6.24, 15.93], [-7.05, 10.67, 16.94], [-9.39, 9.48, 16.99], [4.02, 5.69, 16.99], [-3.68, 8.29, 17.03], [-0.04, 7.46, 18.04], [-1.68, 5.14, 18.04], [-5.33, 9.45, 19.05], [2.72, 5.59, 19.26], [1.0, 3.16, 19.26], [-6.7, 7.59, 20.27], [-4.02, 11.38, 20.27], [-8.08, 9.58, 21.28], [-6.36, 12.01, 21.28], [-0.04, 5.72, 21.5], [-5.33, 7.71, 22.5], [-3.68, 10.04, 22.5], [-1.68, 6.88, 23.51], [4.02, 5.69, 23.56], [-9.39, 9.48, 23.56], [1.68, 4.5, 23.6], [-5.4, 11.25, 24.61], [-7.05, 8.93, 24.61], [0.04, 5.66, 25.62], [0.04, 1.8, 25.83], [3.68, 6.95, 25.83], [-1.34, 3.79, 26.84], [-6.7, 7.59, 26.84], [-5.42, 13.35, 27.95], [-9.04, 8.18, 27.87], [-5.41, 9.52, 28.07], [0.16, 3.82, 28.97], [1.66, 6.2, 29.01], [-7.0, 10.62, 30.18], [-9.32, 9.38, 30.13], [3.89, 5.65, 30.2], [-3.75, 8.32, 30.21], [0.13, 7.43, 31.24], [-1.91, 5.41, 31.46], [-5.2, 9.66, 32.31], [1.9, 4.89, 32.2], [1.45, 2.14, 32.89], [-3.05, 11.03, 31.46], [1.32, 7.7, 7.46], [-0.05, 9.71, 8.08], [-3.43, 4.26, 8.15], [-7.98, 5.66, 8.24], [2.75, 7.73, 9.48], [-1.16, 2.58, 9.44], [-9.66, 6.85, 10.29], [-3.98, 5.66, 10.39], [-1.37, 9.5, 10.37], [-6.34, 4.52, 10.42], [-2.79, 3.67, 11.55], [0.93, 8.93, 11.48], [-2.63, 13.24, 12.45], [-2.64, 9.38, 12.69], [-4.36, 6.95, 12.69], [-1.34, 3.79, 13.7], [1.34, 7.59, 13.7], [-2.72, 5.79, 14.71], [-1.0, 8.22, 14.71], [-2.72, 1.92, 14.93], [-2.64, 11.5, 15.93], [-6.36, 6.24, 15.93], [-4.36, 3.09, 16.94], [-1.34, 9.48, 16.99], [-4.02, 5.69, 16.99], [-1.0, 0.71, 17.03], [-8.08, 7.46, 18.04], [-4.36, 12.72, 18.04], [-2.64, 1.87, 19.05], [-5.33, 5.59, 19.26], [-1.68, 10.74, 19.26], [1.34, 7.59, 20.27], [-1.34, 3.79, 20.27], [-0.04, 9.58, 21.28], [-3.68, 4.43, 21.28], [-8.08, 5.72, 21.5], [2.72, 7.71, 22.5], [-1.0, 2.45, 22.5], [-9.73, 6.88, 23.51], [-4.02, 5.69, 23.56], [-1.34, 9.48, 23.56], [-6.36, 4.5, 23.6], [-2.72, 3.67, 24.61], [1.0, 8.93, 24.61], [-8.01, 5.66, 25.62], [-2.64, 9.38, 25.83], [-4.36, 6.95, 25.83], [-4.02, 11.38, 26.84], [1.34, 7.59, 26.84], [-2.74, 5.77, 27.95], [-0.99, 8.18, 27.87], [-2.73, 1.93, 28.07], [-2.52, 11.41, 28.97], [-6.38, 6.2, 29.01], [1.05, 10.62, 30.18], [-1.28, 9.38, 30.13], [-4.15, 5.65, 30.2], [4.29, 8.32, 30.21], [-7.92, 7.43, 31.24], [-4.59, 13.0, 31.46], [-2.52, 2.07, 32.31], [-6.15, 4.89, 32.2], [-1.24, 9.73, 32.89], [-0.37, 3.44, 31.46], [3.79, 5.94, 53.02], [-6.79, 12.84, 52.05], [-6.68, 12.03, 51.06], [-6.09, 11.82, 49.59], [-1.2, 2.67, 48.39], [1.87, 9.25, 49.32], [-0.55, 5.22, 48.81], [-2.57, 2.53, 49.29], [0.94, 8.55, 49.34], [-0.35, 4.07, 48.35], [-0.65, 6.33, 49.18], [-0.61, 1.35, 47.61], [-6.93, 12.56, 48.33], [0.28, 1.03, 46.82], [3.39, 5.04, 47.21], [-9.62, 8.17, 46.09], [2.98, 5.09, 46.08], [-8.74, 7.61, 44.77], [2.08, 5.66, 44.77], [-0.65, 4.75, 44.78], [2.04, 8.53, 44.78], [0.46, 5.21, 44.79], [-1.75, 4.27, 44.77], [2.0, 7.34, 44.78], [2.06, 9.73, 44.76], [2.95, 5.09, 43.44], [-9.61, 8.2, 43.46], [-7.35, 12.33, 42.38], [-10.02, 8.53, 42.37], [-6.93, 11.97, 41.31], [0.3, 1.29, 41.3], [-6.06, 11.41, 39.99], [-0.6, 1.87, 39.99], [2.03, 8.54, 40.0], [-0.65, 4.74, 40.0], [3.14, 9.01, 40.01], [0.93, 8.07, 39.99], [-0.68, 3.54, 40.0], [-0.62, 5.94, 39.98], [0.18, 1.34, 38.59], [-6.83, 11.94, 38.6], [-10.16, 8.02, 37.9], [3.54, 5.06, 37.7], [-9.75, 7.13, 37.21], [3.16, 5.71, 36.76], [-3.9, 13.88, 35.83], [2.69, 6.93, 35.71], [0.13, 6.23, 35.92], [-1.98, 1.97, 36.13], [1.04, 6.85, 35.41], [-0.8, 5.67, 36.44], [3.09, 8.42, 36.43], [-1.62, 3.09, 35.86], [-4.72, 14.45, 34.44], [4.79, 6.82, 34.34], [3.58, 6.79, 34.25], [-1.58, 9.73, 53.02], [-1.43, 9.05, 52.05], [-1.32, 8.24, 51.06], [-0.72, 8.03, 49.59], [-6.57, 6.46, 48.39], [-3.49, 13.05, 49.32], [-5.91, 9.02, 48.81], [-7.93, 6.32, 49.29], [-4.42, 12.34, 49.34], [-5.72, 7.87, 48.35], [-6.01, 10.12, 49.18], [-5.97, 5.15, 47.61], [-1.57, 8.76, 48.33], [-5.08, 4.83, 46.82], [-1.98, 8.83, 47.21], [-4.25, 4.38, 46.09], [-2.39, 8.88, 46.08], [-3.38, 3.82, 44.77], [-3.28, 9.46, 44.77], [-6.01, 8.54, 44.78], [-3.33, 12.33, 44.78], [-4.91, 9.01, 44.79], [-7.11, 8.07, 44.77], [-3.36, 11.13, 44.78], [-3.3, 13.53, 44.76], [-2.42, 8.89, 43.44], [-4.25, 4.41, 43.46], [-1.99, 8.53, 42.38], [-4.66, 4.74, 42.37], [-1.57, 8.17, 41.31], [-5.07, 5.09, 41.3], [-0.69, 7.61, 39.99], [-5.96, 5.66, 39.99], [-3.33, 12.33, 40.0], [-6.01, 8.53, 40.0], [-2.22, 12.8, 40.01], [-4.43, 11.86, 39.99], [-6.04, 7.34, 40.0], [-5.98, 9.73, 39.98], [-5.24, 5.06, 38.59], [-1.4, 8.22, 38.59], [-4.17, 4.91, 38.04], [-2.32, 8.38, 37.83], [-3.12, 4.72, 37.5], [-3.21, 8.6, 37.06], [-2.13, 4.67, 36.13], [-4.32, 8.49, 35.8], [-6.66, 7.1, 36.0], [-4.48, 11.15, 35.66], [-5.69, 7.7, 36.4], [-7.6, 6.46, 35.6], [-4.71, 10.04, 35.25], [-4.29, 12.26, 36.08], [-2.97, 5.26, 34.76], [-3.32, 6.42, 34.65], [-3.68, 7.57, 34.51]], "relaxed_positions_A": [[-6.73, 7.7, 7.46], [-8.1, 9.71, 8.08], [-6.12, 11.85, 8.15], [0.06, 5.66, 8.24], [-5.29, 7.73, 9.48], [-3.84, 10.17, 9.44], [-1.62, 6.85, 10.29], [-6.66, 13.25, 10.39], [1.31, 1.92, 10.37], [1.71, 4.52, 10.42], [-5.47, 11.26, 11.55], [-7.12, 8.93, 11.48], [0.05, 5.65, 12.45], [0.04, 1.8, 12.69], [3.68, 6.95, 12.69], [-4.02, 11.38, 13.7], [-6.7, 7.59, 13.7], [-5.4, 13.37, 14.71], [-9.05, 8.22, 14.71], [-5.4, 9.51, 14.93], [0.04, 3.92, 15.93], [1.68, 6.24, 15.93], [-7.05, 10.67, 16.94], [-9.39, 9.48, 16.99], [4.02, 5.69, 16.99], [-3.68, 8.29, 17.03], [-0.04, 7.46, 18.04], [-1.68, 5.14, 18.04], [-5.33, 9.45, 19.05], [2.72, 5.59, 19.26], [1.0, 3.16, 19.26], [-6.7, 7.59, 20.27], [-4.02, 11.38, 20.27], [-8.08, 9.58, 21.28], [-6.36, 12.01, 21.28], [-0.04, 5.72, 21.5], [-5.33, 7.71, 22.5], [-3.68, 10.04, 22.5], [-1.68, 6.88, 23.51], [4.02, 5.69, 23.56], [-9.39, 9.48, 23.56], [1.68, 4.5, 23.6], [-5.4, 11.25, 24.61], [-7.05, 8.93, 24.61], [0.04, 5.66, 25.62], [0.04, 1.8, 25.83], [3.68, 6.95, 25.83], [-1.34, 3.79, 26.84], [-6.7, 7.59, 26.84], [-5.41, 13.36, 27.94], [-9.04, 8.19, 27.87], [-5.42, 9.53, 28.06], [0.17, 3.84, 28.96], [1.68, 6.21, 29.01], [-7.01, 10.66, 30.15], [-9.31, 9.41, 30.13], [3.91, 5.68, 30.21], [-3.75, 8.36, 30.19], [0.16, 7.47, 31.21], [-1.87, 5.46, 31.42], [-5.26, 9.68, 32.24], [1.91, 4.92, 32.18], [1.47, 2.21, 32.88], [-3.06, 11.0, 31.45], [1.32, 7.7, 7.46], [-0.05, 9.71, 8.08], [-3.43, 4.26, 8.15], [-7.98, 5.66, 8.24], [2.75, 7.73, 9.48], [-1.16, 2.58, 9.44], [-9.66, 6.85, 10.29], [-3.98, 5.66, 10.39], [-1.37, 9.5, 10.37], [-6.34, 4.52, 10.42], [-2.79, 3.67, 11.55], [0.93, 8.93, 11.48], [-2.63, 13.24, 12.45], [-2.64, 9.38, 12.69], [-4.36, 6.95, 12.69], [-1.34, 3.79, 13.7], [1.34, 7.59, 13.7], [-2.72, 5.79, 14.71], [-1.0, 8.22, 14.71], [-2.72, 1.92, 14.93], [-2.64, 11.5, 15.93], [-6.36, 6.24, 15.93], [-4.36, 3.09, 16.94], [-1.34, 9.48, 16.99], [-4.02, 5.69, 16.99], [-1.0, 0.71, 17.03], [-8.08, 7.46, 18.04], [-4.36, 12.72, 18.04], [-2.64, 1.87, 19.05], [-5.33, 5.59, 19.26], [-1.68, 10.74, 19.26], [1.34, 7.59, 20.27], [-1.34, 3.79, 20.27], [-0.04, 9.58, 21.28], [-3.68, 4.43, 21.28], [-8.08, 5.72, 21.5], [2.72, 7.71, 22.5], [-1.0, 2.45, 22.5], [-9.73, 6.88, 23.51], [-4.02, 5.69, 23.56], [-1.34, 9.48, 23.56], [-6.36, 4.5, 23.6], [-2.72, 3.67, 24.61], [1.0, 8.93, 24.61], [-8.01, 5.66, 25.62], [-2.64, 9.38, 25.83], [-4.36, 6.95, 25.83], [-4.02, 11.38, 26.84], [1.34, 7.59, 26.84], [-2.73, 5.77, 27.95], [-0.99, 8.19, 27.87], [-2.74, 1.94, 28.07], [-2.5, 11.43, 28.95], [-6.37, 6.22, 29.02], [1.05, 10.66, 30.17], [-1.26, 9.42, 30.12], [-4.14, 5.68, 30.22], [4.29, 8.35, 30.22], [-7.91, 7.46, 31.21], [-4.54, 13.01, 31.36], [-2.55, 2.12, 32.29], [-6.14, 4.9, 32.23], [-1.23, 9.76, 32.88], [-0.37, 3.45, 31.44], [3.87, 6.01, 53.02], [-6.71, 12.92, 52.05], [-6.6, 12.11, 51.06], [-6.0, 11.89, 49.59], [-1.12, 2.74, 48.39], [1.96, 9.33, 49.32], [-0.46, 5.3, 48.81], [-2.48, 2.6, 49.29], [1.03, 8.62, 49.34], [-0.27, 4.15, 48.34], [-0.56, 6.4, 49.18], [-0.52, 1.43, 47.61], [-6.85, 12.63, 48.33], [0.37, 1.11, 46.82], [3.47, 5.11, 47.21], [-9.53, 8.25, 46.09], [3.06, 5.16, 46.08], [-8.65, 7.68, 44.77], [2.17, 5.74, 44.77], [-0.56, 4.82, 44.78], [2.12, 8.61, 44.77], [0.54, 5.29, 44.78], [-1.66, 4.34, 44.77], [2.09, 7.41, 44.78], [2.15, 9.8, 44.76], [3.03, 5.17, 43.44], [-9.53, 8.27, 43.45], [-7.27, 12.4, 42.38], [-9.94, 8.6, 42.37], [-6.85, 12.04, 41.31], [0.38, 1.36, 41.3], [-5.97, 11.48, 39.99], [-0.51, 1.94, 39.99], [2.12, 8.61, 39.99], [-0.56, 4.81, 39.99], [3.23, 9.08, 40.0], [1.02, 8.14, 39.99], [-0.59, 3.61, 40.0], [-0.53, 6.01, 39.98], [0.26, 1.42, 38.59], [-6.75, 12.01, 38.6], [-10.09, 8.11, 37.87], [3.5, 5.1, 37.73], [-9.69, 7.25, 37.14], [2.98, 5.72, 36.84], [-3.88, 13.89, 35.82], [2.62, 6.94, 35.75], [0.07, 6.26, 35.85], [-1.98, 1.95, 36.13], [0.98, 6.91, 35.37], [-0.85, 5.68, 36.36], [3.05, 8.42, 36.46], [-1.58, 3.05, 35.84], [-4.76, 14.34, 34.43], [4.75, 6.73, 34.39], [3.54, 6.73, 34.32], [-1.49, 9.8, 53.02], [-1.34, 9.12, 52.05], [-1.23, 8.31, 51.06], [-0.64, 8.1, 49.59], [-6.48, 6.54, 48.39], [-3.4, 13.12, 49.32], [-5.83, 9.09, 48.81], [-7.84, 6.39, 49.29], [-4.33, 12.41, 49.34], [-5.63, 7.94, 48.34], [-5.92, 10.2, 49.18], [-5.89, 5.22, 47.61], [-1.48, 8.84, 48.33], [-5.0, 4.9, 46.82], [-1.89, 8.9, 47.21], [-4.17, 4.45, 46.09], [-2.3, 8.95, 46.08], [-3.29, 3.89, 44.77], [-3.19, 9.53, 44.77], [-5.93, 8.61, 44.78], [-3.24, 12.4, 44.77], [-4.82, 9.08, 44.78], [-7.03, 8.14, 44.77], [-3.28, 11.2, 44.78], [-3.22, 13.6, 44.76], [-2.33, 8.96, 43.44], [-4.16, 4.48, 43.45], [-1.9, 8.6, 42.38], [-4.57, 4.81, 42.37], [-1.48, 8.25, 41.31], [-4.98, 5.16, 41.3], [-0.61, 7.68, 39.99], [-5.88, 5.74, 39.99], [-3.24, 12.4, 39.99], [-5.92, 8.61, 39.99], [-2.14, 12.87, 40.0], [-4.34, 11.93, 39.99], [-5.96, 7.41, 40.0], [-5.9, 9.8, 39.98], [-5.17, 5.12, 38.59], [-1.31, 8.3, 38.59], [-4.12, 4.9, 38.04], [-2.3, 8.32, 37.91], [-3.09, 4.64, 37.49], [-3.29, 8.38, 37.23], [-2.14, 4.62, 36.09], [-4.31, 8.45, 35.89], [-6.69, 7.12, 35.94], [-4.37, 11.17, 35.83], [-5.76, 7.75, 36.39], [-7.6, 6.45, 35.51], [-4.53, 10.04, 35.44], [-4.26, 12.3, 36.24], [-3.06, 5.19, 34.76], [-3.37, 6.37, 34.69], [-3.67, 7.54, 34.59]], "largest_force_eV_per_A": 0.043}, "notes_on_the_results": {"warnings": ["IrSb₃'s bare levels, and so the dipole, are those of its partly filled plane, and may be far from a real surface's. So may the line-up, where the crystals hardly bond.", "The slab of SiC₂N₄ carries a field. The values are less sure for that.", "Alone, the slab of SiC₂N₄ has states deep in its gap, as a face that isn't fully reconstructed does. Its bare levels, the dipole and the work may therefore be far from a real surface's, and so may the line-up where the crystals hardly bond.", "The joined cell has rearranged, moving an atom of Ir in IrSb₃ by 2.2 Å and an atom of N in SiC₂N₄ by 4.1 Å, and another search could end elsewhere.", "Alone, the slab of IrSb₃ has rearranged, moving an atom of Ir by 2.2 Å, much as in the joined cell. Its bare levels are that slab's, and the work is measured against it.", "Alone, the slab of SiC₂N₄ has rearranged, moving an atom of N by 4.0 Å, much as in the joined cell. Its bare levels are that slab's, and the work is measured against it.", "In the joined cell, through much of the slab of SiC₂N₄, some distances between neighbours have changed by about 0.7 Å beyond any strain, so it may no longer have the structure that is named.", "The comparison with measurements had each search's own bare slabs and joined cell, so it doesn't test a work that is found this way."], "why_null": "Values of valence_offset_eV, conduction_offset_eV, work_of_separation_J_per_m2, interface_dipole_eV and alignment that aren't known to be sound are left out."}, "run_times": ["structure search with the learned potential PET-MAD and D3 (240 atoms): 1,595 s on 16 vCPUs (AMD EPYC).", "r²SCAN+rVV10 potentials and edges of a bulk crystal in our DFT code, 2 runs (14 to 16 atoms): 5 to 8 s each on 16 vCPUs (AMD EPYC).", "HSE06 band edges of a bulk crystal in our DFT code, 2 runs (14 to 16 atoms): 7 to 13 s each on 16 vCPUs (AMD EPYC).", "r²SCAN+rVV10 relaxation of a slab in our DFT code, 3 runs (128 to 240 atoms): 1,157 to 4,186 s each on 16 vCPUs (Intel Xeon).", "r²SCAN+rVV10 single point of a slab in our DFT code, 2 runs (128 to 240 atoms): 168 to 497 s each on 16 vCPUs (AMD EPYC, Intel Xeon).", "r²SCAN+rVV10 relaxation of a slab in our DFT code (112 atoms): 714 s on 16 vCPUs (Intel Xeon).", "r²SCAN+rVV10 single point of a slab in our DFT code (112 atoms): 211 s on 16 vCPUs (Intel Xeon).", "r²SCAN+rVV10 single point of the table's slab in our DFT code (128 atoms): 236 s on 16 vCPUs (Intel Xeon).", "r²SCAN+rVV10 single point of a slab in our DFT code, 3 runs (128 to 240 atoms): 66 to 682 s each on 16 vCPUs (AMD EPYC, Intel Xeon).", "r²SCAN+rVV10 single point of a slab in our DFT code (112 atoms): 95 s on 8 vCPUs (Intel Xeon).", "potentials and band edges of a bulk crystal in our DFT code, in r²SCAN+rVV10, 2 runs (14 to 16 atoms): 6 to 7 s each on 16 vCPUs (AMD EPYC, Intel Xeon).", "search of a film's placings with the learned potential PET-MAD and D3 (240 atoms): 207 s on 16 vCPUs (AMD EPYC).", "r²SCAN+rVV10 relaxation of a slab in our DFT code (240 atoms): 578 s on 32 vCPUs (Intel Xeon).", "HSE06 band edges of IrSb₃, at listed points and over the zone, in our DFT code (16 atoms): 13 s on 16 vCPUs (AMD EPYC).", "HSE06 band edges of SiC₂N₄, at listed points and over the zone, in our DFT code (14 atoms): 13 s on 16 vCPUs (AMD EPYC)."]}